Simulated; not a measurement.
{"material": "I4mm Pb₂ZrTiO₆(110) [perovskite (100)] on Fd-3m Ge(100)", "family": "junctions of semiconductors and insulators", "design": {"substrate": "Ge", "film": "Pb2ZrTiO6", "fit": 1}, "method": "One abrupt interface between two stoichiometric slabs in vacuum, at 0 K, with the film strained to the substrate. Indices are on the axes of each space group's standard setting. Each crystal was relaxed beforehand in r²SCAN+rVV10 in VASP. The learned potential PET-MAD ranked its faces and endings, and with D3 chose the arrangement, and but for magnetic metals and some other magnets set the film's thinning and inner displacements and each slab's far face, which DFT holds as they are. r²SCAN+rVV10 in our DFT code (PAW, 480 eV, dipole correction) relaxed up to 6 Å on each side of the interface, and the same atoms of each slab alone, for up to three pairs of endings. The values are those of the pair with the highest work of separation less the cost of its two cuts, which is the potential's less what the bare slabs gain in DFT. Band edges are those of the unstrained bulk crystals in HSE06, plus any spin–orbit shift, lined up by the atoms' potentials in each slab's middle, and followed to the interface along any field there. The spin–orbit shifts of Pb₂ZrTiO₆ are HSE06's own, on that build. They're how far the whole zone's edges move, against the mean potential, when the coupling is turned on. The spin–orbit shifts of Ge are from r²SCAN in VASP. A bare slab's levels follow its field only until a band edge reaches the Fermi level, but the dipole follows it all the way, as the joined cell's levels do.", "check_against_measurements": {"summary": "The valence offsets were compared with published measurements on 103 pairs, whatever face was measured, and the conduction offsets on 40, many of them derived from measured gaps. They were 0.91 and 0.93 eV off (root mean square). Half of the valence offsets were within 0.38 eV, but 19 missed by over 1 eV, and the worst by 3.9 eV. Sorted afterwards, those with a face that is said to be made neutral by a partly filled plane, or with a warning of a field, did no better than predicting no change, and those with a gap of over 6 eV were about 1.2 eV off. The work and the dipole are unchecked. About a fifth of the library was added after this comparison: most of its magnets, ordered alloys and semimetals, every crystal of over 24 atoms, and those with Pr, Nd or a noble gas.", "properties": {"valence offset": {"bar": "missed, with a mean error in a change of 0.92 eV, against a bar of 0.35 and 1.76 for predicting no change", "least_change_taken_as_resolved": "0.95 eV"}, "conduction offset": {"bar": "missed, with a mean error in a change of 0.70 eV, against a bar of 0.35 and 1.42 for predicting no change", "least_change_taken_as_resolved": "0.95 eV"}}}, "known_limit": "Our DFT code often warns that a k-mesh, which is shifted off Γ, lacks the crystal's symmetry. For 107 bulk crystals with that warning, the HSE06 gaps were within 0.1 eV of VASP's. Its effect on the slabs is untested.", "warnings": ["Pb₂ZrTiO₆ is a small ordered cell, which stands for a crystal whose mixed atoms are usually disordered. Its gap and band edges may differ from a random one's by a few tenths of an eV.", "Nothing tests how far the two crystals would react in time, or whether this interface could be grown. Other faces, endings or oxygen contents can give very different values."], "caution": "Some of these results are doubtful; see the notes after them.", "substrate": {"formula": "Ge", "space_group": "Fd-3m", "lattice_lengths_A": [5.658, 5.658, 5.658], "face": "(100)", "cells_in_the_ending": 1, "outer_planes_before_relaxing": "Ge, Ge at 1.4 Å, Ge at 2.8 Å", "hse06_gap_eV": 0.67, "r2scan_rvv10_gap_without_spin_orbit_coupling_eV": 0.44, "spin_orbit_coupling_included": true, "bare_ionisation_energy_eV": 4.52, "bare_electron_affinity_eV": 3.85}, "film": {"formula": "Pb2ZrTiO6", "space_group": "I4mm", "lattice_lengths_A": [5.683, 5.683, 8.287], "face": "(110)", "cells_in_the_ending": 1, "outer_planes_before_relaxing": "ZrTiO₄, Pb₂O₂ at 2.0 Å", "on_the_relaxed_bare_face": "each element's outermost atom lies at a depth of 0.0 Å for O, 0.1 Å for Zr, 0.2 Å for Ti and 1.8 Å for Pb", "note": "The lattice lengths are the unstrained crystal's, and the bare levels the strained film's.", "hse06_gap_eV": 3.11, "r2scan_rvv10_gap_without_spin_orbit_coupling_eV": 2.58, "spin_orbit_coupling_included": true, "bare_ionisation_energy_eV": 5.69, "bare_electron_affinity_eV": 2.58}, "fit": "1 cell of Pb₂ZrTiO₆(110) on 2 of Ge(100), with [1-1-1] along [001], in 32.0 Å² and 86 atoms; the film is strained by −0.4% and −3.4% in the plane and +2.5% along its normal", "values": {"valence_offset_eV": -2.8, "conduction_offset_eV": -0.36, "work_of_separation_J_per_m2": 0.94, "shortest_distance_across_A": 1.9, "interface_dipole_eV": -1.58, "alignment": "staggered (type II), with the lower conduction edge in Pb₂ZrTiO₆ and the higher valence edge in Ge"}, "standard_errors": {"valence_offset_eV": 0.2, "conduction_offset_eV": 0.2, "interface_dipole_eV": 0.2}, "definitions": {"valence_offset_eV": "The film's valence edge less the substrate's.", "conduction_offset_eV": "The film's conduction edge less the substrate's.", "work_of_separation_J_per_m2": "The energy to part the interface into two relaxed slabs, with the film still strained.", "shortest_distance_across_A": "The shortest distance between an atom of the substrate and one of the film.", "interface_dipole_eV": "How far joining raises the film's levels against the substrate's, from where a common vacuum level puts them.", "standard_errors": "Rough allowances for tied endings, a field in a slab, charge in r²SCAN's bands or a semimetal's gap on the k-mesh. They aren't statistical, and leave out the method's own error."}, "search": ["the learned potential PET-MAD, with D3's dispersion, relaxed 32 placings of 2 pairs of endings, and has a work of separation of 0.94 J/m² for this one", "Ge ends, before relaxing and in one cell of its face, in Ge, Ge at 1.4 Å, Ge at 2.8 Å", "Pb₂ZrTiO₆ ends, before relaxing and in one cell of its face, in ZrTiO₄, Pb₂O₂ at 2.0 Å", "Pb₂ZrTiO₆'s indices are on its ordered cell's axes, and its (110) is the (100) face of its parent perovskite", "the far face of Ge, away from the interface, is capped with hydrogen, which the count of atoms includes"], "other_endings": ["in the same DFT with Pb₂ZrTiO₆ ending in Pb₂O₂, ZrTiO₄ at 2.1 Å, which ranks 0.13 J/m² behind: valence offset −2.71 eV, conduction offset −0.27 eV and work of separation 0.82 J/m², with a bare ionisation energy of 5.43 eV for Pb₂ZrTiO₆ and O–Ge nearest across (its joined cell's furthest atom, of Ge, moved 0.87 Å; less sure, for a field in a slab and a slab that may have changed form)"], "bonding": "shortest distance across 1.90 Å (O–Ge, the film's atom first); contacts within 1.17 times their covalent radii and 0.7 Å of both atoms' shortest: O–Ge 3.1 per nm² at 1.90 Å, Zr–Ge 3.1 per nm² at 2.81 Å", "structure": {"cell_A": [[4.001, 4.001, 0.0], [-4.001, 4.001, 0.0], [0.0, 0.0, 56.0]], "symbols": "Ge Ge Ge Ge Ge Ge Ge Ge Ge Ge Ge Ge Ge Ge Ge Ge H H Ge Ge Ge Ge Ge Ge Ge Ge Ge Ge Ge Ge Ge Ge Ge Ge H H O Pb Pb O Zr Ti O O O O O Pb Pb O Zr Ti O O O O O Pb Pb O Zr Ti O O O O O Pb Pb O Zr Ti O O O O O Pb Pb O Zr Ti O O O O", "substrate_atoms": 36, "positions_from_the_learned_potential_A": [[0.01, 2.01, 7.56], [0.0, 0.01, 8.94], [-2.0, 4.01, 10.35], [2.0, 2.0, 11.77], [-0.0, 2.0, 13.19], [-0.0, 4.0, 14.6], [2.0, 4.0, 16.01], [-2.0, 6.0, 17.43], [0.0, 2.0, 18.84], [0.0, 0.0, 20.26], [-2.0, 4.0, 21.67], [-2.0, 6.0, 23.09], [-0.01, 2.0, 24.56], [-0.05, 7.91, 25.93], [-2.01, 3.95, 27.29], [1.18, 1.9, 28.6], [1.19, 2.02, 6.62], [-1.19, 2.01, 6.62], [0.01, 6.01, 7.56], [0.0, 4.01, 8.94], [2.0, 4.01, 10.35], [-2.0, 2.0, 11.77], [-0.0, 6.0, 13.19], [-0.0, 8.0, 14.6], [-2.0, 4.0, 16.01], [-2.0, 2.0, 17.43], [0.0, 6.0, 18.84], [-0.0, 4.0, 20.26], [2.0, 4.0, 21.67], [2.0, 6.0, 23.09], [0.0, 6.0, 24.45], [0.02, 4.08, 25.94], [1.98, 3.99, 27.44], [-1.37, 2.02, 28.71], [1.19, 6.02, 6.62], [-1.19, 6.01, 6.62], [-2.51, 3.65, 49.38], [0.01, 5.87, 49.37], [0.28, 1.64, 49.35], [2.09, 3.18, 49.27], [-2.0, 3.53, 47.39], [1.98, 3.56, 47.43], [-0.01, 3.82, 47.51], [-0.15, 6.96, 47.29], [2.29, 5.41, 47.48], [1.4, 1.51, 47.32], [1.85, 3.37, 45.39], [0.13, 1.62, 45.29], [0.04, 5.7, 45.25], [-2.19, 3.45, 45.28], [1.97, 3.56, 43.29], [-2.03, 3.57, 43.29], [-0.05, 7.4, 43.29], [-0.18, 3.38, 43.28], [-2.18, 5.42, 43.29], [1.77, 5.54, 43.28], [-2.19, 3.43, 41.28], [0.14, 5.7, 41.28], [0.15, 1.7, 41.19], [1.82, 3.43, 41.17], [-2.03, 3.56, 39.17], [1.97, 3.57, 39.17], [-0.05, 3.4, 39.17], [-0.18, 7.38, 39.16], [1.82, 5.42, 39.17], [-2.24, 5.54, 39.16], [1.81, 3.43, 37.16], [0.14, 1.7, 37.16], [0.15, 5.7, 37.07], [-2.18, 3.43, 37.05], [1.97, 3.55, 35.11], [-2.06, 3.62, 35.05], [-0.03, 7.34, 35.1], [-0.16, 3.54, 34.99], [-2.25, 5.44, 35.21], [1.95, 5.55, 34.88], [-2.19, 3.74, 33.04], [0.04, 5.6, 33.05], [-0.1, 1.67, 33.09], [1.95, 3.16, 33.0], [-2.08, 3.58, 30.99], [1.96, 3.61, 31.23], [-0.03, 3.62, 31.17], [-0.19, 7.49, 30.97], [1.92, 5.46, 31.54], [-2.24, 5.65, 30.38]], "relaxed_positions_A": [[0.01, 2.01, 7.56], [0.0, 0.01, 8.94], [-2.0, 4.01, 10.35], [2.0, 2.0, 11.77], [0.0, 2.0, 13.19], [0.0, 4.0, 14.6], [2.0, 4.0, 16.01], [-2.0, 6.0, 17.43], [0.0, 2.0, 18.84], [0.0, 0.0, 20.26], [-2.0, 4.0, 21.67], [-2.0, 6.0, 23.09], [-0.01, 2.0, 24.56], [-0.05, 7.92, 25.91], [-2.01, 3.94, 27.27], [1.16, 1.9, 28.58], [1.19, 2.02, 6.62], [-1.19, 2.01, 6.62], [0.01, 6.01, 7.56], [0.0, 4.01, 8.94], [2.0, 4.01, 10.35], [-2.0, 2.0, 11.77], [0.0, 6.0, 13.19], [0.0, 8.0, 14.6], [-2.0, 4.0, 16.01], [-2.0, 2.0, 17.43], [0.0, 6.0, 18.84], [0.0, 4.0, 20.26], [2.0, 4.0, 21.67], [2.0, 6.0, 23.09], [0.01, 6.0, 24.45], [0.02, 4.08, 25.92], [1.99, 4.01, 27.43], [-1.38, 2.02, 28.69], [1.19, 6.02, 6.62], [-1.19, 6.01, 6.62], [-2.51, 3.63, 49.35], [0.01, 5.85, 49.34], [0.28, 1.62, 49.32], [2.09, 3.16, 49.24], [-2.0, 3.51, 47.36], [1.98, 3.54, 47.4], [-0.01, 3.8, 47.49], [-0.15, 6.94, 47.26], [2.29, 5.39, 47.45], [1.4, 1.49, 47.29], [1.85, 3.35, 45.36], [0.13, 1.6, 45.27], [0.04, 5.68, 45.22], [-2.19, 3.43, 45.25], [1.97, 3.54, 43.26], [-2.03, 3.55, 43.26], [-0.05, 7.38, 43.26], [-0.18, 3.36, 43.25], [-2.18, 5.4, 43.26], [1.76, 5.52, 43.25], [-2.19, 3.41, 41.25], [0.14, 5.68, 41.25], [0.15, 1.68, 41.16], [1.82, 3.41, 41.15], [-2.03, 3.54, 39.14], [1.97, 3.55, 39.14], [-0.05, 3.38, 39.14], [-0.18, 7.36, 39.13], [1.82, 5.4, 39.14], [-2.24, 5.52, 39.13], [1.81, 3.41, 37.13], [0.14, 1.68, 37.13], [0.15, 5.68, 37.04], [-2.18, 3.41, 37.03], [1.97, 3.53, 35.08], [-2.06, 3.6, 35.0], [-0.03, 7.26, 35.08], [-0.16, 3.59, 34.99], [-2.31, 5.43, 35.18], [2.01, 5.54, 34.86], [-2.18, 3.69, 33.03], [0.04, 5.62, 32.99], [-0.1, 1.66, 33.01], [1.96, 3.15, 32.97], [-2.08, 3.57, 30.93], [1.95, 3.61, 31.2], [-0.04, 3.65, 31.19], [-0.17, 7.47, 31.0], [1.94, 5.45, 31.51], [-2.26, 5.69, 30.38]], "largest_force_eV_per_A": 0.076}, "notes_on_the_results": {"warnings": ["The slab of Pb₂ZrTiO₆ carries a field, by which its levels are put 0.29 eV higher at the interface than in its middle. The values are less sure for that.", "In r²SCAN's narrower gaps the two crystals' bands overlap, so charge that passes between them may make the offsets too small.", "In the joined cell, through much of the slab of Pb₂ZrTiO₆, some distances between neighbours have changed by about 0.3 Å beyond any strain, so it may no longer have the structure that is named.", "The comparison with measurements had no search of the whole zone, and took every spin–orbit shift from r²SCAN, so it doesn't test how the edges of Pb₂ZrTiO₆ are found here."]}, "run_times": ["structure search with the learned potential PET-MAD and D3 (86 atoms): 226 s on 16 vCPUs (AMD EPYC).", "r²SCAN+rVV10 potentials and edges of a bulk crystal in our DFT code, 2 runs (2 to 10 atoms): 3 to 7 s each on 16 vCPUs (AMD EPYC).", "HSE06 band edges of a bulk crystal in our DFT code, 2 runs (2 to 10 atoms): 4 to 39 s each on 16 vCPUs (AMD EPYC, Intel Xeon).", "r²SCAN+rVV10 relaxation of a slab in our DFT code, 5 runs (36 to 86 atoms): 44 to 507 s each on 16 vCPUs (AMD EPYC, Intel Xeon).", "r²SCAN+rVV10 single point of a slab in our DFT code, 5 runs (36 to 86 atoms): 17 to 119 s each on 16 vCPUs (AMD EPYC, Intel Xeon).", "HSE06 band edges of Ge, at listed points and over the zone, in our DFT code (2 atoms): 8 s on 16 vCPUs (AMD EPYC).", "HSE06 band edges of Pb₂ZrTiO₆, at listed points and over the zone, in our DFT code (10 atoms): 21 s on 16 vCPUs (AMD EPYC).", "HSE06 band edges of Pb₂ZrTiO₆ over the zone, without and with spin–orbit coupling, each started from r²SCAN, in our DFT code (10 atoms): 351 s on 16 vCPUs (Intel Xeon)."]}